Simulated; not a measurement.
{"formula": "FrVS3", "space_group": "P-1", "property": "effective masses", "method": {"name": "r²SCAN+rVV10 without spin–orbit coupling or phonons, as the bare bands' conductivity masses, averaged over each edge's carriers at 300 K", "program": "The DFT code and BoltzTraP2 26.3.1", "known_error": "We have no test on magnets or on bands as narrow as its electrons', whose masses depend strongly on the functional, and whose real carriers often hop as small polarons."}, "notes": ["A carrier's mass is the harmonic mean over directions.", "The distance to the next band is the least at one k-point, among the states within 0.1 eV of the edge.", "The moments are held in their order, which a real crystal may have lost at 300 K. Another order, even of nearly the same energy, can halve or double a heavy mass.", "The remaining notes are on the crystal's structure and ground state.", "Nearly all the compounds of Fr from which the hull is built are copies of like elements' compounds, so a missing competing phase is likelier than usual.", "Without a U, the gap in r²SCAN+rVV10 of a compound with moments on an open d shell can be several times too narrow.", "r²SCAN+rVV10 can choose the wrong magnetic order, or give one to a crystal that really has none."], "caution": "Some of these results are doubtful; see the notes after them.", "values": {"electron_mass_mₑ": 6.0, "electron_masses_by_direction_mₑ": {"at 2° from a": 2.4, "at 17° from b": 16, "at 3° from the normal to the ab plane": 46}, "electron_density_of_states_mass_mₑ": 7.9, "effective_density_of_conduction_states_at_300_K_per_cm3": 5.6e+20, "distance_to_the_next_conduction_band_of_its_spin_eV": 0.0, "hole_mass_mₑ": 2.1, "hole_masses_by_direction_mₑ": {"at 2° from a": 0.82, "at 10° from c": 6.1, "at 10° from the normal to the ac plane": 32}, "hole_density_of_states_mass_mₑ": 3.2, "effective_density_of_valence_states_at_300_K_per_cm3": 1.4e+20, "distance_to_the_next_valence_band_of_its_spin_eV": 0.25}, "structure": {"cell": {"a": 5.961, "b": 7.119, "c": 8.059, "alpha": 118.53, "beta": 91.78, "gamma": 107.98}, "sites": [["Fr", "2i", 0.291, 0.2971, 0.1372], ["V", "2i", 0.2236, 0.9368, 0.5042], ["S", "2i", 0.1614, 0.6482, 0.5794], ["S", "2i", 0.1614, 0.2589, 0.6849], ["S", "2i", 0.4058, 0.9126, 0.265]], "relaxed_in": "r²SCAN+rVV10", "starting_structure": "a guess, made by putting other elements into another crystal's structure, with its cell estimated from like compounds, by learned potentials and a fit to DFT's volumes"}, "ground_state": {"method": "r²SCAN+rVV10", "program": "dft", "energy_above_hull_meV_per_atom": 13, "magnetic_order": "antiferromagnetic"}, "notes_on_the_results": {"notes": ["HSE06 puts a band edge in another valley, so the masses may differ from these.", "The gap of these bands, 0.53 eV, is well under HSE06's, 1.12, but HSE06 can overstate the gaps of such compounds, so either may be the nearer.", "The real crystal may be a metal, without these band edges.", "The magnetic cell is twice as large as the crystal's primitive cell. That folds the bands, so the next band can be the same one, brought from another wavevector.", "The remaining notes are on the crystal's structure and ground state.", "The crystal's relaxation moved far from the starting structure."]}, "run_times": {"this_property": ["r²SCAN+rVV10 single point with band energies, 6 runs (20 atoms, 90 k-points, spin-polarised): from 69 s (bands at 1 k-point) to 5.0 min (bands at 301 k-points) on 16 vCPUs (Intel Xeon), summing to 19 min.", "BoltzTraP2, band interpolation and Boltzmann transport (20 atoms, 12 bands, 571 irreducible k-points): 7 s on 4 vCPUs (AMD EPYC).", "Together these used 5.0 vCPU-hours."]}}